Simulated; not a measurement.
{"property": "structure and energy of a dislocation's core", "host": "ZnTe", "host_structure": "zinc-blende", "dislocation": "Frank partial of vacancy type", "burgers_vector": "1/3⟨111⟩, 3.53 Å long", "line": "⟨110⟩", "fault_plane": "{111}", "form": "another bonding, which relaxed from the start '5/7 ring, with every atom fourfold' (rings as seen along the line)", "series": "The Frank partial of vacancy type by host and by form, and the dislocations of ZnTe.", "cell": "A periodic cell of 308 atoms, 8.6 Å long along the line, has two straight dislocations of opposite sign, joined by a ribbon of intrinsic stacking fault. Each lies 18 Å from the nearest other, and the cell was strained to cancel its mean stress, except along the line. The two cores are chemically unlike, and can carry opposite charges, which shifts each one's electrostatic potential.", "method": "Plane-wave PAW DFT, at 0 K, with no vibrations or spin–orbit coupling. Every run has a cutoff of 330 eV (the middle of its fade, and below the program's default for many elements), with the DFT code's larger frozen core for Te, and Gaussian smearing of 0.01 eV. r²SCAN relaxed the structures, at its own lattice. The values in HSE06 and a dielectric-dependent r²SCAN hybrid (12.7% exact exchange, which is 1/ε∞ in r²SCAN) are single points on those. Each supercell's energy follows the DFT code's search for lower electronic states, magnetic ones included. Forces are under 0.005 eV/Å on a 1×1×2 k-mesh that is shifted by a quarter step. The final energies and bands are on Γ-centred meshes, of 1×1×6 in r²SCAN, and 1×1×4 in HSE06 and the dielectric-dependent r²SCAN hybrid.", "search": "Classical potentials, fitted to other crystals of this sort or to this one, relaxed 7346 starts from elasticity, some after heating. DFT relaxed 3 of their low or well-known forms. The learned potential PET-MAD then relaxed 640 random leaps from the lowest, and DFT relaxed 5 of its other forms. Only neutral, stoichiometric cells of this period were tried.", "definition": "Energies are for each Å of one dislocation, as the mean of the two. The excess is over the same atoms in the perfect crystal, and depends on this cell. The core's energy is that less the array's anisotropic elastic energy and the fault's, such that a lone dipole of width d along x has 2 E_core + 2 K ln(d/b) + γd. So it depends on the choice of b as the core's radius. The excess volume is the cell's over the crystal's for the same atoms, at the crystal's length along the line. Forms are compared by the core's energy, with r²SCAN's elastic and fault energies in every method.", "known_errors": "This kind of calculation missed its check against measurements. Only 4 of 11 HSE06 level depths were within a factor of 1.5 (median error 61%), and those of partials in CdTe, ZnSe and GaN, which charge each other in these cells, were 680–850% too deep. r²SCAN matched 9 of 11 imaged forms, no better than guessing, missing AlN's edge and GaN's mixed core. Two spacings in CdTe were 1% and 11% too wide. Energies and bond lengths are unchecked. For the lowest forms of 12 partials and Lomer dislocations, a cell with 1.8 times the atoms changed the core's energy by 0.005 eV/Å (2%) on average, and the array's HSE06 gap by 0.05 eV (5%). Split and metallic cores can change several times as much. In 19 random cases, twice as many leaps from another seed found a lower form twice, by up to 0.015 eV/Å (4%), and once missed the first search's, by 0.07 eV/Å (12%). In 58 tests of r²SCAN, PBEsol and RPBE on small cells, these settings gave forces within 0.5% of those at 600 eV with the default cores.", "excess_energy_eV_per_ang": {"r²SCAN": 0.812, "HSE06": 0.802, "dielectric-dependent r²SCAN hybrid": 0.837}, "agreement": "They span 0.035 eV/Å, or 4% of their mean size.", "in_r²SCAN": {"core_energy_eV_per_ang": 0.655, "elastic_energy_eV_per_ang": 0.139, "prefactor_K_eV_per_ang": 0.228, "fault_energy_mJ_per_m2": 22, "excess_volume_ang3_per_ang": 1.0, "crystal": {"lattice_ang": {"a": 6.115}, "stiffness_GPa": {"C11": 72, "C12": 39, "C44": 34}}}, "forms": {"energy_over_r²SCAN's_lowest_form_eV_per_ang": {"Zn core: a bonding that the learned potential proposed, split or spread over 14 Å; Te core: a bonding that the learned potential proposed, split or spread over 10 Å": {"r²SCAN": 0.0, "HSE06": 0.0, "dielectric-dependent r²SCAN hybrid": 0.0}, "another bonding, which relaxed from the start '5/7 ring, with every atom fourfold' (rings as seen along the line)": {"r²SCAN": 0.073, "HSE06": 0.072, "dielectric-dependent r²SCAN hybrid": 0.075}}, "agreement": "No method puts another form more than 0.005 eV/Å below r²SCAN's lowest.", "caution": "Some of these results are doubtful; see the notes after them.", "notes_on_the_results": {"caution": ["The forms' two cores ended from 24 to 27 Å apart along x. The elastic term makes up for that only roughly: one 60° core of Si differed by 0.06 eV/Å (18%) between 17 and 21 Å."]}}, "Kohn_Sham_levels": {"about": "In eV above the perfect crystal's valence edge, as the potential at the atoms farthest from the cores places it, and at the mesh's k-points. They include the shifts from the array's strain and its fault. Where has_gap is false, bands overlap or are partly filled. bands has up to four filled and four empty ones that reach into the gap (in a magnetic cell each is one spin's), each as its lowest and highest level, its filling, and at its end nearest mid-gap its shares within 2.3 bonds of the Zn core and the Te core (where an even spread gives 0.11).", "r²SCAN": {"crystal's_gap": 1.8, "highest_filled_level": 0.23, "lowest_empty_level": 1.54, "has_gap": true}, "HSE06": {"crystal's_gap": 2.24, "highest_filled_level": 0.26, "lowest_empty_level": 1.98, "has_gap": true, "bands": [[0.01, 0.08, 1.0, 0.11, 0.35], [0.05, 0.08, 1.0, 0.33, 0.16], [0.14, 0.16, 1.0, 0.01, 0.88], [0.16, 0.26, 1.0, 0.49, 0.13], [1.98, 2.44, 0.0, 0.32, 0.12], [2.16, 2.46, 0.0, 0.0, 0.84]]}, "dielectric-dependent r²SCAN hybrid": {"crystal's_gap": 2.5, "highest_filled_level": 0.25, "lowest_empty_level": 2.22, "has_gap": true}}, "structure_in_r²SCAN": {"about": "z is along the line, and y normal to {111}. The atoms nearest to a core are given as element, x, y and z in Å from its middle, and Löwdin charge in e (less the cell's mean). Atoms count as bonded within 1.2 times the crystal's bond, and like ones that share no unlike neighbour within 1.22 times their covalent radii's sum and 1.4 bonds (1.5 if both lack a neighbour). A core is named after the element of most of its oddly bonded atoms.", "cell_ang": [[23.83, -22.59, -2.2], [21.32, 22.59, 1.89], [0.0, 0.0, 8.65]], "Zn core": {"period_ang": 4.32, "in_8.65_ang_of_line": {"rings_of_3_4_5_or_7_atoms": {"5": 2, "7": 4}, "atoms_without_their_four_usual_neighbours": {"Zn bonded to 2 Te and 1 Zn": 4}}, "shortest_and_longest_bonds_ang": {"Zn–Te": [2.58, 2.82], "Zn–Zn": [2.35, 2.35]}, "least_and_greatest_bond_angle_deg": [70, 151], "least_and_greatest_Voronoi_volume_percent_over_the_crystal's": [-10.6, 7.0], "electron's_potential_energy_around_it_over_the_far_atoms'_eV": 0.03, "atoms": ["Zn -0.47 -0.54 6.91 0.66", "Zn -0.47 -0.54 2.59 0.66", "Zn -1.26 1.18 5.51 0.67", "Zn -1.26 1.18 1.19 0.67", "Te 1.39 -1.45 4.31 -1.08", "Te 1.40 -1.45 8.63 -1.08", "Zn 2.62 -0.26 6.50 1.01", "Zn 2.62 -0.26 2.18 1.01", "Te -2.16 -2.63 6.60 -1.11", "Te -2.16 -2.63 2.27 -1.11", "Te -3.58 0.58 4.37 -1.12", "Te 2.58 2.55 2.26 -1.02", "Te -3.58 0.58 0.05 -1.12", "Te 2.58 2.55 6.58 -1.02", "Te -1.09 3.60 4.53 -1.07", "Te -1.09 3.60 0.21 -1.07", "Zn -3.49 -2.01 4.44 1.06", "Zn -3.49 -2.01 0.11 1.06", "Zn 1.53 3.81 0.11 1.04", "Zn 1.53 3.81 4.44 1.04", "Zn 1.41 -4.28 4.35 1.04", "Zn 1.41 -4.28 0.03 1.04", "Zn -4.77 1.42 6.52 1.06", "Zn -4.77 1.42 2.19 1.06"]}, "Te core": {"period_ang": 4.32, "in_8.65_ang_of_line": {"rings_of_3_4_5_or_7_atoms": {"5": 2, "7": 6}, "atoms_without_their_four_usual_neighbours": {"Te bonded to 1 Te and 2 Zn": 4}}, "shortest_and_longest_bonds_ang": {"Zn–Te": [2.57, 2.85], "Te–Te": [2.76, 2.76]}, "least_and_greatest_bond_angle_deg": [83, 128], "least_and_greatest_Voronoi_volume_percent_over_the_crystal's": [-7.9, 10.6], "electron's_potential_energy_around_it_over_the_far_atoms'_eV": 0.03, "atoms": ["Te 0.43 0.78 7.62 -0.57", "Te 0.43 0.79 3.30 -0.57", "Te 1.40 -1.25 1.71 -0.55", "Te 1.40 -1.25 6.04 -0.55", "Zn -1.82 1.37 6.44 1.02", "Zn -1.83 1.37 2.11 1.02", "Te -2.98 0.14 4.40 -1.01", "Te -2.98 0.14 0.08 -1.01", "Zn 2.48 2.41 8.02 1.05", "Zn 2.48 2.41 3.70 1.05", "Zn 1.03 -3.65 6.91 1.04", "Zn 1.03 -3.65 2.59 1.04", "Zn -2.76 -2.70 0.19 1.02", "Zn -2.76 -2.70 4.52 1.03", "Zn 3.92 -0.69 1.91 1.06", "Zn 3.92 -0.69 6.23 1.06", "Te -1.61 -3.87 6.69 -1.04", "Te -1.61 -3.87 2.37 -1.04", "Te 3.84 1.87 5.91 -1.07", "Te 3.84 1.87 1.59 -1.07", "Te -1.63 4.15 2.01 -1.04", "Te -1.63 4.15 6.34 -1.04"]}}, "run_times": ["r²SCAN relaxations of a clean dipole's atoms and cell, in the DFT code, 6 runs (308 to 312 atoms): 51 to 92 s each on one H200.", "r²SCAN single point of a clean dipole, with a search for lower electronic states, in the DFT code (308 atoms): 31 s on one H200.", "HSE06 single point of a clean dipole, with a search for lower electronic states, in the DFT code (308 atoms): 65 s on one H100.", "dielectric-dependent r²SCAN hybrid single point of a clean dipole, with a search for lower electronic states, in the DFT code (308 atoms): 84 s on one H100.", "r²SCAN relaxations of the stacking fault alone, in the DFT code (12 atoms): 106 s on 8 vCPUs (AMD EPYC).", "a search for other forms of the cores, with the learned potential PET-MAD, 4 runs (308 to 312 atoms): 356 to 496 s each on 16 vCPUs (AMD EPYC, Intel Xeon).", "r²SCAN single point of the perfect supercell, with a search for lower electronic states, in the DFT code (336 atoms): 29 s on one H200.", "HSE06 single point of the perfect supercell, with a search for lower electronic states, in the DFT code (336 atoms): 49 s on one H200.", "dielectric-dependent r²SCAN hybrid single point of the perfect supercell, with a search for lower electronic states, in the DFT code (336 atoms): 66 s on one H200.", "r²SCAN relaxations of a clean dipole's atoms and cell, in the DFT code (308 atoms): 95 s on one H100."]}